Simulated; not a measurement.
{"series": "On β-ZrF₄(100) with one added ZrF₄ unit, one Zr atom takes one THF after another", "what_changes": "their number", "about": "These values are gathered from the members' own records, and the series may have further members that aren't given here. A pair of members is compared in the methods that have both. The methods disagree on it if two put it in opposite orders, each by more than any stated margin, and it's otherwise too close to tell if one is within that margin. Signs are counted likewise. A percentage is null where the mean size is within the margin. Agreement between methods doesn't show that they're right.", "quantities": [{"quantity": "the energy to take up the last ligand, in eV", "methods_and_checks": ["A model of a step in thermal atomic layer etching. Materials and reagents are varied systematically, so this pair needn't be a known or workable etch. Each value is the energy of its equation's right side less the left, so a large positive one is a very unfavourable step. What isn't in square brackets is a gas. Each gas is the one written molecule, though some would condense or form dimers, as those of Al and Ga do strongly. Plane-wave PAW DFT, with no zero-point terms. Learned potentials proposed the structures, r²SCAN+rVV10 converged them, and any other method is a single point on those. RPBE has no dispersion term, so can put a state that dispersion binds, as it does a large adsorbed molecule, far too high. This sort of step hasn't been checked against measurements on surfaces. With two or more ligands on the atom, one search alone can miss a far lower form. "], "members": [{"member": "1", "note": "[surface] + THF → [Zr with 1 THF]. It starts from a rebuilt surface, 0.06 eV below the prepared one in r²SCAN+rVV10, in which the Zr atom has 6 F as neighbours. HSE06-D3(BJ), rev-vdW-DF2 and above all RPBE put the prepared surface below the rebuilt one, which shifts their values wherever only one side is rebuilt. THF is tetrahydrofuran.", "r²SCAN+rVV10": -1.49, "HSE06-D3(BJ)": -1.56, "rev-vdW-DF2": -1.48, "ωB97M-V": -1.47}, {"member": "2", "note": "[Zr with 1 THF] + THF → [Zr with 2 THF]. It starts from a rebuilt surface, 0.06 eV below the prepared one in r²SCAN+rVV10, in which the Zr atom has 6 F as neighbours. HSE06-D3(BJ), rev-vdW-DF2 and above all RPBE put the prepared surface below the rebuilt one, which shifts their values wherever only one side is rebuilt. With 2 THF, 1 of the surface's own F has gone to a new site, and that state's energy includes this, on which the methods can differ much. THF is tetrahydrofuran.", "r²SCAN+rVV10": -1.48, "HSE06-D3(BJ)": -1.29, "rev-vdW-DF2": -1.15, "RPBE": 0.19, "ωB97M-V": -1.51}]}, {"quantity": "the energy for the atom to leave with its ligands, in eV", "methods_and_checks": ["A model of a step in thermal atomic layer etching. Materials and reagents are varied systematically, so this pair needn't be a known or workable etch. Each value is the energy of its equation's right side less the left, so a large positive one is a very unfavourable step. What isn't in square brackets is a gas. Each gas is the one written molecule, though some would condense or form dimers, as those of Al and Ga do strongly. Plane-wave PAW DFT, with no zero-point terms. Learned potentials proposed the structures, r²SCAN+rVV10 converged them, and any other method is a single point on those. RPBE has no dispersion term, so can put a state that dispersion binds, as it does a large adsorbed molecule, far too high. This sort of step hasn't been checked against measurements on surfaces. With two or more ligands on the atom, one search alone can miss a far lower form. "], "members": [{"member": "1", "note": "[Zr with 1 THF] → [vacancy] + ZrF₄(THF). It starts from a rebuilt surface, 0.06 eV below the prepared one in r²SCAN+rVV10, in which the Zr atom has 6 F as neighbours. HSE06-D3(BJ), rev-vdW-DF2 and above all RPBE put the prepared surface below the rebuilt one, which shifts their values wherever only one side is rebuilt.", "r²SCAN+rVV10": 2.54, "HSE06-D3(BJ)": 2.17, "rev-vdW-DF2": 1.8, "RPBE": -0.12, "ωB97M-V": 2.55}, {"member": "2", "note": "[Zr with 2 THF] → [vacancy] + ZrF₄(THF)₂. It starts from a rebuilt surface, 0.06 eV below the prepared one in r²SCAN+rVV10, in which the Zr atom has 6 F as neighbours. HSE06-D3(BJ), rev-vdW-DF2 and above all RPBE put the prepared surface below the rebuilt one, which shifts their values wherever only one side is rebuilt. With 2 THF, 1 of the surface's own F has gone to a new site, and that state's energy includes this, on which the methods can differ much.", "r²SCAN+rVV10": 3.1, "HSE06-D3(BJ)": 2.68, "rev-vdW-DF2": 2.18, "RPBE": -0.58, "ωB97M-V": 3.13}], "agreement": {"margin": 0.03, "all methods but RPBE": {"on_each_member's_sign": {"agree": 2, "disagree": 0}, "on_each_pair's_order": {"agree": 1, "disagree": 0}}, "all methods": {"on_each_member's_sign": {"agree": 0, "disagree": 2}, "on_each_pair's_order": {"agree": 0, "disagree": 1}}, "HSE06-D3(BJ) against r²SCAN+rVV10": {"on_each_member's_sign": {"agree": 2, "disagree": 0}, "on_each_pair's_order": {"agree": 1, "disagree": 0}, "mean_difference": -0.395, "mean_absolute_difference_as_percent_of_the_mean_size": 14.0, "mean_absolute_difference_in_changes_between_members_as_percent_of_their_mean_size": 8.9}, "rev-vdW-DF2 against r²SCAN+rVV10": {"on_each_member's_sign": {"agree": 2, "disagree": 0}, "on_each_pair's_order": {"agree": 1, "disagree": 0}, "mean_difference": -0.83, "mean_absolute_difference_as_percent_of_the_mean_size": 29.4, "mean_absolute_difference_in_changes_between_members_as_percent_of_their_mean_size": 32.1}, "ωB97M-V against r²SCAN+rVV10": {"on_each_member's_sign": {"agree": 2, "disagree": 0}, "on_each_pair's_order": {"agree": 1, "disagree": 0}, "mean_difference": 0.02, "mean_absolute_difference_as_percent_of_the_mean_size": 0.7, "mean_absolute_difference_in_changes_between_members_as_percent_of_their_mean_size": 3.6}, "RPBE against r²SCAN+rVV10": {"on_each_member's_sign": {"agree": 0, "disagree": 2}, "on_each_pair's_order": {"agree": 0, "disagree": 1}, "mean_difference": -3.17, "mean_absolute_difference_as_percent_of_the_mean_size": 112.4, "mean_absolute_difference_in_changes_between_members_as_percent_of_their_mean_size": 182.1}}}, {"quantity": "the energy of the whole removal from this site, in eV", "methods_and_checks": ["A model of a step in thermal atomic layer etching. Materials and reagents are varied systematically, so this pair needn't be a known or workable etch. Each value is the energy of its equation's right side less the left, so a large positive one is a very unfavourable step. What isn't in square brackets is a gas. Each gas is the one written molecule, though some would condense or form dimers, as those of Al and Ga do strongly. Plane-wave PAW DFT, with no zero-point terms. Learned potentials proposed the structures, r²SCAN+rVV10 converged them, and any other method is a single point on those. RPBE has no dispersion term, so can put a state that dispersion binds, as it does a large adsorbed molecule, far too high. This sort of step hasn't been checked against measurements on surfaces. With two or more ligands on the atom, one search alone can miss a far lower form. "], "members": [{"member": "1", "note": "[surface] + THF → [vacancy] + ZrF₄(THF). It starts from a rebuilt surface, 0.06 eV below the prepared one in r²SCAN+rVV10, in which the Zr atom has 6 F as neighbours. HSE06-D3(BJ), rev-vdW-DF2 and above all RPBE put the prepared surface below the rebuilt one, which shifts their values wherever only one side is rebuilt.", "r²SCAN+rVV10": 1.05, "ωB97M-V": 1.08}, {"member": "2", "note": "[surface] + 2 THF → [vacancy] + ZrF₄(THF)₂. It starts from a rebuilt surface, 0.06 eV below the prepared one in r²SCAN+rVV10, in which the Zr atom has 6 F as neighbours. HSE06-D3(BJ), rev-vdW-DF2 and above all RPBE put the prepared surface below the rebuilt one, which shifts their values wherever only one side is rebuilt.", "r²SCAN+rVV10": 0.13, "ωB97M-V": 0.15}]}, {"quantity": "the energy of the whole removal from the bulk crystal, in eV", "methods_and_checks": ["A model of a step in thermal atomic layer etching. Materials and reagents are varied systematically, so this pair needn't be a known or workable etch. Each value is the energy of its equation's right side less the left, so a large positive one is a very unfavourable step. What isn't in square brackets is a gas. Each gas is the one written molecule, though some would condense or form dimers, as those of Al and Ga do strongly. Plane-wave PAW DFT, with no zero-point terms. Learned potentials proposed the structures, r²SCAN+rVV10 converged them, and any other method is a single point on those. RPBE has no dispersion term, so can put a state that dispersion binds, as it does a large adsorbed molecule, far too high. This sort of step hasn't been checked against measurements on surfaces. With two or more ligands on the atom, one search alone can miss a far lower form. "], "members": [{"member": "1", "note": "[Zr's share of the crystal] + THF → ZrF₄(THF).", "r²SCAN+rVV10": 1.55, "HSE06-D3(BJ)": 1.36, "rev-vdW-DF2": 1.0, "RPBE": -0.11, "ωB97M-V": 1.58}, {"member": "2", "note": "[Zr's share of the crystal] + 2 THF → ZrF₄(THF)₂.", "r²SCAN+rVV10": 0.62, "HSE06-D3(BJ)": 0.58, "rev-vdW-DF2": 0.24, "RPBE": -0.38, "ωB97M-V": 0.65}], "agreement": {"margin": 0.03, "all methods but RPBE": {"on_each_member's_sign": {"agree": 2, "disagree": 0}, "on_each_pair's_order": {"agree": 1, "disagree": 0}}, "all methods": {"on_each_member's_sign": {"agree": 0, "disagree": 2}, "on_each_pair's_order": {"agree": 1, "disagree": 0}}, "HSE06-D3(BJ) against r²SCAN+rVV10": {"on_each_member's_sign": {"agree": 2, "disagree": 0}, "on_each_pair's_order": {"agree": 1, "disagree": 0}, "mean_difference": -0.115, "mean_absolute_difference_as_percent_of_the_mean_size": 10.6, "mean_absolute_difference_in_changes_between_members_as_percent_of_their_mean_size": 16.1}, "rev-vdW-DF2 against r²SCAN+rVV10": {"on_each_member's_sign": {"agree": 2, "disagree": 0}, "on_each_pair's_order": {"agree": 1, "disagree": 0}, "mean_difference": -0.465, "mean_absolute_difference_as_percent_of_the_mean_size": 42.9, "mean_absolute_difference_in_changes_between_members_as_percent_of_their_mean_size": 18.3}, "ωB97M-V against r²SCAN+rVV10": {"on_each_member's_sign": {"agree": 2, "disagree": 0}, "on_each_pair's_order": {"agree": 1, "disagree": 0}, "mean_difference": 0.03, "mean_absolute_difference_as_percent_of_the_mean_size": 2.8, "mean_absolute_difference_in_changes_between_members_as_percent_of_their_mean_size": 0.0}, "RPBE against r²SCAN+rVV10": {"on_each_member's_sign": {"agree": 0, "disagree": 2}, "on_each_pair's_order": {"agree": 1, "disagree": 0}, "mean_difference": -1.33, "mean_absolute_difference_as_percent_of_the_mean_size": 122.6, "mean_absolute_difference_in_changes_between_members_as_percent_of_their_mean_size": 71.0}}}]}